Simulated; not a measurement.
{"formula": "Rb2Y4Cu4S9", "space_group": "C2/m", "property": "orbital make-up of the electronic states", "method": {"name": "r²SCAN, with Löwdin's projections of the states", "program": "our DFT code", "known_error": "In our tests on 61 crystals, our DFT code and VASP agreed within 0.05 eV on a centre and 1 point on a share nine times in ten, but another choice of orbitals often changes a share by 10 to 60% of itself, and typically moves a centre by 0.1 eV, or by 0.3 for an early metal's d and 0.7 for a metal's p."}, "notes": ["Our DFT code projects the states on free atoms' orbitals, made orthogonal by Löwdin's method, and our own script averages over energy, so counts and shares are approximate.", "A shell's centre is the mean energy of the middle 80% of its filled states, over all its element's atoms, and its marks are the means around their 10% and 90% points. Its count includes its share of the bonds, so a formally empty shell has one too.", "Energies are from the valence-band top, and states are counted down to −12 eV, or −17 for Rb 4p, Y 4d and S 3p. A shell may have gaps between its marks, so its centre is a mean and needn't be a level. Weight in a distant band can pull a mark far out, and the centre too.", "The shares of the highest filled and the lowest empty state are means over any states that are degenerate with them. Those within 0.3 eV can differ, since a flatter band nearby can outweigh that state.", "The rest of the states lies in shells that aren't named, such as most elements' outer s, or in no orbital, as between the atoms. Most metals' empty p shells aren't projected on, so their neighbours' counts and shares take in part of that weight.", "The d shell of Y is wide enough to take in part of the neighbours' states, so its weight in the filled states can be too high.", "These states are calculated without spin–orbit coupling, which would split Rb 4p.", "The remaining notes are on the crystal's structure and ground state.", "r²SCAN puts Cu's and Ag's filled d levels too high, so such a compound's gap is typically 0.6 to 1.1 eV too narrow, and can close."], "values": {"filled_shells": {"Rb 4p": {"electrons_per_atom": 6.0, "centre_eV": -10.84, "lower_mark_eV": -11.1, "upper_mark_eV": -10.8}, "Y 4d": {"electrons_per_atom": 1.9, "centre_eV": null, "lower_mark_eV": null, "upper_mark_eV": -1.3}, "Cu 3d": {"electrons_per_atom": 9.7, "centre_eV": -1.84, "lower_mark_eV": -3.6, "upper_mark_eV": -0.7}, "S 3p": {"electrons_per_atom": 4.9, "centre_eV": -3.22, "lower_mark_eV": -4.8, "upper_mark_eV": -1.0}}, "shares_within_0.3_eV_of_the_valence_band_top_percent": {"Cu 3d": 48, "S 3p": 46, "Y 4d": 3, "the rest": 3}, "shares_within_0.3_eV_of_the_conduction_band_bottom_percent": {"Y 4d": 79, "S 3p": 11, "Cu 3d": 1, "the rest": 9}, "shares_of_the_highest_filled_state_percent": {"S 3p": 53, "Cu 3d": 45, "Y 4d": 1, "the rest": 1}, "shares_of_the_lowest_empty_state_percent": {"Y 4d": 79, "S 3p": 10, "Cu 3d": 1, "the rest": 10}}, "structure": {"cell": {"a": 13.843, "b": 3.953, "c": 15.968, "beta": 109.14}, "sites": [["Rb", "4i", 0.0277, 0, 0.7697], ["Y", "4i", 0.2327, 0, 0.604], ["Y", "4i", 0.3456, 0, 0.9461], ["Cu", "4i", 0.2489, 0, 0.229], ["Cu", "4i", 0.4324, 0, 0.54], ["S", "2a", 0, 0, 0], ["S", "4i", 0.1385, 0, 0.4263], ["S", "4i", 0.2966, 0, 0.1009], ["S", "4i", 0.3418, 0, 0.7772], ["S", "4i", 0.3914, 0, 0.3756]], "relaxed_in": "r²SCAN", "starting_structure": "a guess, made by putting other elements into another crystal's structure, and relaxing or resizing it with learned potentials"}, "ground_state": {"method": "r²SCAN", "program": "our DFT code", "energy_above_hull_meV_per_atom": 1, "magnetic_order": "none"}, "notes_on_the_results": {"notes": ["Part of Y 4d lies far down, among the s bands, which pull its lower mark down to −12.4 eV, and can pull its centre too, which comes out at −4.18 eV, so neither is given as a value.", "The highest energy at which Rb 4p holds most of the states is −10.67 eV, and the next band begins 4.75 eV above that."]}, "run_times": {"this_property": ["Our DFT code, r²SCAN single point with density of states (19 atoms, 7×7×7 k-mesh, 15×15×15 k-mesh for the density of states): 7.5 min on 16 vCPUs (Intel Xeon)."]}}